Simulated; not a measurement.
{"material": "P6₃/mmc Tb(0001) on Fm-3m GeTe(111)", "family": "metals on semiconductors and insulators", "design": {"substrate": "GeTe Fm-3m", "film": "Tb", "fit": 1}, "method": "One abrupt interface between two stoichiometric slabs in vacuum, at 0 K, with the film strained to the substrate. Indices are on the axes of each space group's standard setting. Each crystal was relaxed beforehand in r²SCAN+rVV10 in VASP. The learned potential PET-MAD ranked its faces and endings, and with D3 chose the arrangement, and but for magnetic metals and some other magnets set the film's thinning and inner displacements and each slab's far face, which DFT holds as they are. r²SCAN+rVV10 in our DFT code (PAW, 480 eV, dipole correction) relaxed up to 6 Å on each side of the interface, and the same atoms of each slab alone, for up to three pairs of endings. The values are those of the pair with the highest work of separation less the cost of its two cuts, which is the potential's less what the bare slabs gain in DFT. Band edges are those of the unstrained bulk crystals in HSE06, plus any spin–orbit shift from r²SCAN in VASP, lined up by the atoms' potentials in each slab's middle, and followed to the interface along any field there.", "check_against_measurements": {"summary": "The barriers were compared with published measurements on 249 pairs, whatever face was measured and with a pair's two barriers related by its measured gap, and were 0.45 eV off for electrons and 0.53 for holes (root mean square), with the largest misses on wide gaps. Their differences between two substrates under one metal beat predicting none, though for electrons only narrowly without the gaps of over 5 eV, but those between two metals on one substrate didn't: they were 0.44 eV off against 0.38, though 70% of those measured at 0.2 eV or more had the right sign. The works were compared with those of 62 pairs, mostly from liquid drops on ceramics or glass and then raised by 28% (the median by which the solid metals' calculated surface energies exceed their liquids' measured surface tensions), and were 0.76 J/m² too high on average, most of all on nitrides, SiC and diamond, and their differences were worse than predicting none (1.04 against 0.54 J/m²). The dipole is unchecked. Where two metals' barriers were calculated to differ by 0.65 eV or more, the measured difference was typically a third of that, so a ranking of metals is the calculation's, and may not hold in real contacts. The 25 electron barriers that were calculated at 0.6 eV or less, with 1.5 eV or more for holes, were 0.5 eV too low on average. About a fifth of the library was added after this comparison: most of its magnets, ordered alloys and semimetals, every crystal of over 24 atoms, and those with Pr, Nd or a noble gas. Eleven electron barriers with those metals, seven of them Cr's, were then 0.77 eV off, or 0.43 without Cr on BN, which was 2.2 eV too low. Three more were stopped unfinished.", "properties": {"electron barrier": {"bar": "missed, with an error in a change of substrate of 0.63 eV, against a bar of 0.40 and 1.31 for predicting no change", "least_change_taken_as_resolved": "0.65 eV"}, "hole barrier": {"bar": "missed, with an error in a change of substrate of 0.80 eV, against a bar of 0.40 and 1.71 for predicting no change", "least_change_taken_as_resolved": "0.8 eV"}}, "failed": {"a barrier's change between two metals on one substrate": "an error of 0.44 eV, against a bar of 0.40 and 0.38 for predicting no change", "work of separation": "an error in a change of 1.04 J/m², against a bar of 0.45 and 0.54 for predicting no change"}}, "known_limit": "Against measurements of liquid metals on crystals with a gap, this method's works of separation did worse than predicting no change. They are those of ideal, clean faces, and can be many times the measured ones, above all on diamond, SiC and nitrides. Where our DFT code holds a lanthanide's 4f shell in the core, it uses pslibrary's PAW files with an added f projector. That projector was set by agreement with VASP, so a repeat in VASP isn't wholly independent. Our DFT code often warns that a k-mesh, which is shifted off Γ, lacks the crystal's symmetry. For 107 bulk crystals with that warning, the HSE06 gaps were within 0.1 eV of VASP's. Its effect on the slabs is untested.", "warnings": ["Spin–orbit coupling may close or invert GeTe's gap, which these edges don't allow for, so they may be out by a few tenths of an eV.", "The 4f electrons of Tb are held in the core, as for a trivalent atom, by pslibrary's PAW files with an added f projector that was set by agreement with VASP.", "Nothing tests how far the two crystals would react in time, or whether this interface could be grown. Other faces, endings or oxygen contents can give very different values."], "caution": "Some of these results are doubtful; see the notes after them.", "substrate": {"formula": "GeTe", "space_group": "Fm-3m", "lattice_lengths_A": [5.945, 5.945, 5.945], "face": "(111)", "cells_in_the_ending": 2, "outer_planes_before_relaxing": "Ge, Te₂ at 1.7 Å", "on_the_relaxed_bare_face": "each element's outermost atom lies at a depth of 0.0 Å for Ge and 1.3 Å for Te", "hse06_gap_eV": 0.28, "r2scan_rvv10_gap_without_spin_orbit_coupling_eV": 0.12, "spin_orbit_coupling_included": true, "bare_ionisation_energy_eV": 4.44, "bare_electron_affinity_eV": 4.16}, "film": {"formula": "Tb", "space_group": "P6_3/mmc", "lattice_lengths_A": [3.636, 3.636, 5.632], "face": "(0001)", "cells_in_the_ending": 1, "outer_planes_before_relaxing": "Tb, Tb at 2.8 Å", "note": "The lattice lengths are the unstrained crystal's, and the bare levels the strained film's.", "bare_work_function_eV": 3.34}, "fit": "8 cells of Tb(0001) on 6 of GeTe(111), with [11-20] along [1-21], in 91.8 Å² and 124 atoms; the film is strained by +0.1% and +0.1% in the plane and +0.0% along its normal", "values": {"electron_barrier_eV": 0.15, "hole_barrier_eV": 0.13, "work_of_separation_J_per_m2": 2.49, "shortest_distance_across_A": 2.87, "interface_dipole_eV": -0.97}, "standard_errors": {"electron_barrier_eV": 0.2, "hole_barrier_eV": 0.2, "interface_dipole_eV": 0.2}, "definitions": {"electron_barrier_eV": "The substrate's conduction edge less the Fermi level.", "hole_barrier_eV": "The Fermi level less the substrate's valence edge.", "work_of_separation_J_per_m2": "The energy to part the interface into two relaxed slabs, with the film still strained.", "shortest_distance_across_A": "The shortest distance between an atom of the substrate and one of the film.", "interface_dipole_eV": "How far joining raises the film's levels against the substrate's, from where a common vacuum level puts them.", "standard_errors": "Rough allowances for tied endings, a field in a slab, charge in r²SCAN's bands or a semimetal's gap on the k-mesh. They aren't statistical, and leave out the method's own error."}, "search": ["the learned potential PET-MAD, with D3's dispersion, relaxed 32 placings, and has a work of separation of 2.40 J/m² for this one", "GeTe(111) is made neutral by a partly filled outer plane, and ends, before relaxing and in 2 cells of its face, in Ge, Te₂ at 1.7 Å", "Tb ends, before relaxing and in one cell of its face, in Tb, Tb at 2.8 Å", "the potential has no spin, and was given Y in place of Tb"], "other_endings": [], "bonding": "shortest distance across 2.87 Å (Tb–Ge, the film's atom first); contacts within 1.17 times their covalent radii and 0.7 Å of both atoms' shortest: Tb–Ge 12.0 per nm² at 2.87–3.46 Å, Tb–Te 20.7 per nm² at 2.92–3.37 Å", "structure": {"cell_A": [[0.0, 7.281, 0.0], [-12.611, 0.0, 0.0], [0.0, 0.0, 50.4]], "symbols": "Ge Te Te Ge Ge Te Te Ge Ge Te Te Ge Ge Te Te Ge Ge Te Te Ge Ge Te Te Ge Ge Te Te Ge Ge Te Te Ge Ge Te Te Ge Ge Te Te Ge Ge Te Te Ge Ge Te Te Ge Ge Te Te Ge Ge Te Te Ge Ge Te Te Ge Ge Te Te Ge Ge Te Te Ge Ge Te Te Ge Ge Te Te Ge Ge Te Te Ge Ge Te Te Ge Tb Tb Tb Tb Tb Tb Tb Tb Tb Tb Tb Tb Tb Tb Tb Tb Tb Tb Tb Tb Tb Tb Tb Tb Tb Tb Tb Tb Tb Tb Tb Tb Tb Tb Tb Tb Tb Tb Tb Tb", "substrate_atoms": 84, "positions_from_the_learned_potential_A": [[-6.29, 6.06, 7.02], [-8.39, 4.82, 8.39], [-6.3, 1.15, 8.41], [-8.4, 0.04, 9.94], [-6.3, 3.71, 10.46], [-6.3, 6.01, 12.01], [-8.4, 2.41, 11.92], [-6.31, 1.21, 13.69], [-4.2, 4.85, 13.69], [-8.41, 7.28, 15.41], [-6.31, 3.64, 15.41], [-8.41, 2.43, 17.12], [-6.31, 6.07, 17.12], [-6.31, 1.21, 18.84], [-4.2, 4.85, 18.84], [-6.31, 3.64, 20.55], [-8.41, 7.28, 20.55], [-8.41, 2.43, 22.27], [-6.31, 6.07, 22.27], [-8.41, 4.85, 23.99], [-6.31, 1.21, 23.99], [-6.2, 3.62, 25.76], [-8.36, 7.17, 25.8], [-6.3, 5.92, 27.37], [-8.6, 2.77, 27.92], [-8.81, 6.34, 30.01], [-6.35, 1.39, 29.17], [-7.2, 3.91, 29.85], [-2.09, 6.06, 7.02], [-4.19, 4.82, 8.39], [-2.1, 1.15, 8.41], [-4.2, 0.04, 9.94], [-2.1, 3.71, 10.46], [-2.1, 6.01, 12.01], [-4.2, 2.41, 11.92], [-2.1, 1.21, 13.69], [-0.0, 4.85, 13.69], [-4.2, 7.28, 15.41], [-2.1, 3.64, 15.41], [-4.2, 2.43, 17.12], [-2.1, 6.07, 17.12], [-2.1, 1.21, 18.84], [-0.0, 4.85, 18.84], [-2.1, 3.64, 20.55], [-4.2, 7.28, 20.55], [-4.2, 2.43, 22.27], [-2.1, 6.07, 22.27], [-4.2, 4.85, 23.99], [-2.1, 1.21, 23.99], [-2.1, 3.69, 25.76], [-4.21, 7.15, 25.79], [-2.14, 6.04, 27.43], [-4.26, 2.36, 27.35], [-3.84, 4.3, 29.37], [-3.12, 0.36, 30.12], [-1.4, 2.83, 29.82], [-10.49, 6.06, 7.02], [-12.6, 4.82, 8.39], [-10.5, 1.15, 8.41], [-12.6, 0.04, 9.94], [-10.5, 3.71, 10.46], [-10.51, 6.01, 12.01], [-12.61, 2.41, 11.92], [-10.51, 1.21, 13.69], [-8.41, 4.85, 13.69], [0.0, 7.28, 15.41], [-10.51, 3.64, 15.41], [0.0, 2.43, 17.12], [-10.51, 6.07, 17.12], [-10.51, 1.21, 18.84], [-8.41, 4.85, 18.84], [-10.51, 3.64, 20.55], [0.0, 7.28, 20.55], [0.0, 2.43, 22.27], [-10.51, 6.07, 22.27], [0.0, 4.85, 23.99], [-10.51, 1.21, 23.99], [-10.52, 3.8, 25.69], [-0.07, 0.05, 25.86], [-10.51, 6.08, 27.24], [-0.15, 2.53, 27.47], [-12.59, 5.19, 29.69], [-11.52, 1.27, 29.91], [-9.84, 3.68, 29.93], [-5.2, 6.74, 43.38], [-4.15, 4.92, 40.65], [-5.2, 6.75, 37.8], [-4.27, 4.88, 34.7], [-5.68, 6.25, 30.88], [-2.05, 4.92, 43.38], [-1.0, 3.1, 40.65], [-2.05, 4.93, 37.8], [-1.05, 3.19, 35.05], [-2.13, 5.06, 31.9], [-5.2, 3.1, 43.38], [-4.15, 1.28, 40.65], [-5.2, 3.11, 37.8], [-4.15, 1.24, 34.95], [-5.09, 2.71, 31.74], [-2.05, 1.28, 43.38], [-1.0, 6.74, 40.65], [-2.05, 1.29, 37.8], [-0.96, 6.7, 34.99], [-1.76, 1.36, 32.44], [-11.51, 6.74, 43.38], [-10.46, 4.92, 40.65], [-11.51, 6.75, 37.8], [-10.45, 4.92, 35.1], [-11.34, 6.63, 32.18], [-8.36, 4.92, 43.38], [-7.31, 3.1, 40.65], [-8.36, 4.93, 37.8], [-7.26, 3.0, 35.03], [-8.37, 4.68, 32.49], [-11.51, 3.1, 43.38], [-10.46, 1.28, 40.65], [-11.51, 3.11, 37.8], [-10.43, 1.32, 34.89], [-11.63, 3.25, 32.2], [-8.36, 1.28, 43.38], [-7.31, 6.74, 40.65], [-8.36, 1.29, 37.8], [-7.3, 6.8, 34.84], [-8.45, 1.5, 31.7]], "relaxed_positions_A": [[-6.29, 6.06, 7.02], [-8.39, 4.82, 8.39], [-6.3, 1.15, 8.41], [-8.4, 0.04, 9.94], [-6.3, 3.71, 10.46], [-6.3, 6.01, 12.01], [-8.4, 2.41, 11.92], [-6.31, 1.21, 13.69], [-4.2, 4.85, 13.69], [-8.41, 7.28, 15.41], [-6.31, 3.64, 15.41], [-8.41, 2.43, 17.12], [-6.31, 6.07, 17.12], [-6.31, 1.21, 18.84], [-4.2, 4.85, 18.84], [-6.31, 3.64, 20.55], [-8.41, 7.28, 20.55], [-8.41, 2.43, 22.27], [-6.31, 6.07, 22.27], [-8.41, 4.85, 23.99], [-6.31, 1.21, 23.99], [-6.14, 3.62, 25.7], [-8.47, 7.3, 25.64], [-7.18, 5.24, 27.84], [-8.73, 3.15, 27.78], [-8.84, 6.41, 30.06], [-6.41, 1.38, 29.01], [-7.09, 3.76, 30.02], [-2.09, 6.06, 7.02], [-4.19, 4.82, 8.39], [-2.1, 1.15, 8.41], [-4.2, 0.04, 9.94], [-2.1, 3.71, 10.46], [-2.1, 6.01, 12.01], [-4.2, 2.41, 11.92], [-2.1, 1.21, 13.69], [0.0, 4.85, 13.69], [-4.2, 7.28, 15.41], [-2.1, 3.64, 15.41], [-4.2, 2.43, 17.12], [-2.1, 6.07, 17.12], [-2.1, 1.21, 18.84], [0.0, 4.85, 18.84], [-2.1, 3.64, 20.55], [-4.2, 7.28, 20.55], [-4.2, 2.43, 22.27], [-2.1, 6.07, 22.27], [-4.2, 4.85, 23.99], [-2.1, 1.21, 23.99], [-2.07, 3.7, 25.7], [-4.17, 7.18, 25.69], [-2.17, 6.08, 27.33], [-4.26, 2.3, 27.29], [-3.8, 4.31, 29.27], [-3.05, 0.37, 30.0], [-1.35, 2.89, 29.8], [-10.49, 6.06, 7.02], [-12.6, 4.82, 8.39], [-10.5, 1.15, 8.41], [-12.6, 0.04, 9.94], [-10.5, 3.71, 10.46], [-10.51, 6.01, 12.01], [-12.61, 2.41, 11.92], [-10.51, 1.21, 13.69], [-8.41, 4.85, 13.69], [0.0, 7.28, 15.41], [-10.51, 3.64, 15.41], [0.0, 2.43, 17.12], [-10.51, 6.07, 17.12], [-10.51, 1.21, 18.84], [-8.41, 4.85, 18.84], [-10.51, 3.64, 20.55], [0.0, 7.28, 20.55], [0.0, 2.43, 22.27], [-10.51, 6.07, 22.27], [0.0, 4.85, 23.99], [-10.51, 1.21, 23.99], [-10.55, 3.74, 25.6], [-0.03, 0.08, 25.84], [-10.38, 6.05, 27.16], [-0.15, 2.57, 27.47], [-12.49, 5.22, 29.65], [-11.56, 1.32, 29.92], [-9.75, 3.73, 30.0], [-5.16, 6.73, 43.25], [-4.11, 4.92, 40.52], [-5.16, 6.75, 37.66], [-4.34, 4.87, 34.56], [-5.63, 6.24, 30.7], [-2.01, 4.91, 43.25], [-0.96, 3.1, 40.52], [-2.01, 4.93, 37.66], [-1.04, 3.19, 34.97], [-2.11, 5.1, 31.83], [-5.16, 3.09, 43.25], [-4.11, 1.28, 40.52], [-5.16, 3.11, 37.66], [-4.08, 1.21, 34.89], [-4.94, 2.61, 31.64], [-2.01, 1.27, 43.25], [-0.96, 6.74, 40.52], [-2.01, 1.28, 37.66], [-0.97, 6.7, 34.9], [-1.66, 1.38, 32.36], [-11.47, 6.73, 43.25], [-10.42, 4.92, 40.52], [-11.47, 6.75, 37.66], [-10.4, 4.95, 35.03], [-11.31, 6.69, 32.19], [-8.32, 4.91, 43.25], [-7.27, 3.1, 40.52], [-8.31, 4.93, 37.66], [-7.2, 2.99, 34.95], [-8.21, 4.76, 32.51], [-11.47, 3.09, 43.25], [-10.42, 1.28, 40.52], [-11.47, 3.11, 37.66], [-10.37, 1.33, 34.83], [-11.51, 3.27, 32.22], [-8.32, 1.27, 43.25], [-7.27, 6.74, 40.52], [-8.31, 1.28, 37.66], [-7.23, 6.85, 34.82], [-8.38, 1.49, 31.74]], "largest_force_eV_per_A": 0.033}, "notes_on_the_results": {"warnings": ["GeTe's bare levels, and so the dipole, are those of its partly filled plane, and may be far from a real surface's. So may the line-up, where the crystals hardly bond.", "The Fermi level has reached r²SCAN's own valence band, whose carriers hold it back, so the barriers are less sure. The edges are read just behind the relaxed atoms.", "The joined cell has rearranged, moving an atom of Te in GeTe by 1.9 Å and an atom of Tb in Tb by 1.5 Å, and another search could end elsewhere."]}, "run_times": ["structure search with the learned potential PET-MAD and D3 (124 atoms): 224 s on 16 vCPUs (AMD EPYC).", "r²SCAN+rVV10 potentials and edges of a bulk crystal in our DFT code (2 atoms): 3 s on 16 vCPUs (AMD EPYC).", "HSE06 band edges of a bulk crystal in our DFT code (2 atoms): 5 s on 16 vCPUs (AMD EPYC).", "r²SCAN+rVV10 relaxation of a slab in our DFT code, 3 runs (40 to 124 atoms): 35 to 1,708 s each on 16 vCPUs (Intel Xeon).", "r²SCAN+rVV10 single point of a slab in our DFT code (124 atoms): 497 s on 60 vCPUs (Intel Xeon).", "r²SCAN+rVV10 single point of a slab in our DFT code, 2 runs (40 to 84 atoms): 56 to 656 s each on 16 vCPUs (Intel Xeon)."]}